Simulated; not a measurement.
{"series": "Selective deposition: each precursor on a layer of pyridine on amorphous Al₂O₃ with 7.2 OH per nm²", "what_changes": "the precursor", "about": "These values are gathered from the members' own records, and the series may have further members that aren't given here. A pair of members is compared in the methods that have both. The methods disagree on it if two put it in opposite orders, each by more than any stated margin, and it's otherwise too close to tell if one is within that margin. Signs are counted likewise. A percentage is null where the mean size is within the margin. Agreement between methods doesn't show that they're right.", "quantities": [{"quantity": "the whole precursor's adsorption energy on the full layer, in eV", "methods_and_checks": ["Plane-wave PAW DFT on slabs in the DFT code. Learned potentials proposed the structures, r²SCAN+rVV10 converged them, and any other method is a single point on those. Energies have no zero-point terms. Each member has the fastest of its searched reactions, by transition-state theory at 250 °C and 10 Pa, so the sort can change along the series. A product can fall back until its by-product leaves, or until a further step uses it up, which is assumed to take a second. An H atom that splits off an arriving molecule on a metal is assumed not to return. The layer is one packing in a small periodic cell, on an ideal slab, and a missing molecule repeats in every cell. A real layer has a range of gaps, and boundaries and dirt, and can spread aside to make room. A co-reactant can also change it, as by hydrolysing a silane's remaining ligands. So these numbers don't say whether a real film grows. No barrier in a layer has been checked against a measurement. Forty cases on layers were searched again, from another seed and with twice the effort. In r²SCAN+rVV10, 76 bound states moved by 0.06 eV on average (5% of the binding), and three were lower by 0.2 to 0.9 eV. 126 reactions' tops moved by 0.15 eV (13% of their mean distance from the gas's level): 12 were lower by 0.2 to 1.3 eV, and 14 higher by 0.2 to 1.0. So the fastest rate at 250 °C moved over a hundredfold on 17 of 75 faces. Both searches share their potentials and their rules for sites, and can miss the same path. These are calculated steps on ideal slabs, and no forecast of whether or where a film grows, even where the methods agree. A rule that we built on such steps called 22 of 50 published cases of selective deposition rightly (44%), where always saying “no selectivity” gets 25."], "members": [{"member": "Mo(CO)₆ [hexacarbonylmolybdenum]", "r²SCAN+rVV10": -0.89, "rev-vdW-DF2": -0.7, "optB88-vdW": -1.03, "HSE06-D3(BJ)": -0.99, "ωB97M-V": -0.94}, {"member": "MoO₂Cl₂ [dichlorodioxomolybdenum]", "r²SCAN+rVV10": -1.77, "rev-vdW-DF2": -1.48, "optB88-vdW": -1.74, "HSE06-D3(BJ)": -1.91, "ωB97M-V": -1.83}], "agreement": {"margin": 0.1, "all methods": {"on_each_member's_sign": {"agree": 2, "disagree": 0}, "on_each_pair's_order": {"agree": 1, "disagree": 0}}, "rev-vdW-DF2 against r²SCAN+rVV10": {"on_each_member's_sign": {"agree": 2, "disagree": 0}, "on_each_pair's_order": {"agree": 1, "disagree": 0}, "mean_difference": 0.24, "mean_absolute_difference_as_percent_of_the_mean_size": 18.0, "mean_absolute_difference_in_changes_between_members_as_percent_of_their_mean_size": 11.4}, "optB88-vdW against r²SCAN+rVV10": {"on_each_member's_sign": {"agree": 2, "disagree": 0}, "on_each_pair's_order": {"agree": 1, "disagree": 0}, "mean_difference": -0.055, "mean_absolute_difference_as_percent_of_the_mean_size": 6.4, "mean_absolute_difference_in_changes_between_members_as_percent_of_their_mean_size": 19.3}, "HSE06-D3(BJ) against r²SCAN+rVV10": {"on_each_member's_sign": {"agree": 2, "disagree": 0}, "on_each_pair's_order": {"agree": 1, "disagree": 0}, "mean_difference": -0.12, "mean_absolute_difference_as_percent_of_the_mean_size": 9.0, "mean_absolute_difference_in_changes_between_members_as_percent_of_their_mean_size": 4.5}, "ωB97M-V against r²SCAN+rVV10": {"on_each_member's_sign": {"agree": 2, "disagree": 0}, "on_each_pair's_order": {"agree": 1, "disagree": 0}, "mean_difference": -0.055, "mean_absolute_difference_as_percent_of_the_mean_size": 4.1, "mean_absolute_difference_in_changes_between_members_as_percent_of_their_mean_size": 1.1}}}, {"quantity": "the energy of the fastest reaction's top on the full layer, from the reactants, in eV", "methods_and_checks": ["Plane-wave PAW DFT on slabs in the DFT code. Learned potentials proposed the structures, r²SCAN+rVV10 converged them, and any other method is a single point on those. Energies have no zero-point terms. Each member has the fastest of its searched reactions, by transition-state theory at 250 °C and 10 Pa, so the sort can change along the series. A product can fall back until its by-product leaves, or until a further step uses it up, which is assumed to take a second. An H atom that splits off an arriving molecule on a metal is assumed not to return. The layer is one packing in a small periodic cell, on an ideal slab, and a missing molecule repeats in every cell. A real layer has a range of gaps, and boundaries and dirt, and can spread aside to make room. A co-reactant can also change it, as by hydrolysing a silane's remaining ligands. So these numbers don't say whether a real film grows. No barrier in a layer has been checked against a measurement. Forty cases on layers were searched again, from another seed and with twice the effort. In r²SCAN+rVV10, 76 bound states moved by 0.06 eV on average (5% of the binding), and three were lower by 0.2 to 0.9 eV. 126 reactions' tops moved by 0.15 eV (13% of their mean distance from the gas's level): 12 were lower by 0.2 to 1.3 eV, and 14 higher by 0.2 to 1.0. So the fastest rate at 250 °C moved over a hundredfold on 17 of 75 faces. Both searches share their potentials and their rules for sites, and can miss the same path. These are calculated steps on ideal slabs, and no forecast of whether or where a film grows, even where the methods agree. A rule that we built on such steps called 22 of 50 published cases of selective deposition rightly (44%), where always saying “no selectivity” gets 25."], "members": [{"member": "Mo(CO)₆ [hexacarbonylmolybdenum]", "note": "Mo(CO)₆ → Mo(CO)₅* + CO.", "r²SCAN+rVV10": 0.17, "rev-vdW-DF2": 0.31, "optB88-vdW": -0.03, "HSE06-D3(BJ)": 0.11, "ωB97M-V": 0.19}, {"member": "MoO₂Cl₂ [dichlorodioxomolybdenum]", "note": "O–H* + MoO₂Cl₂ → O–MoO₂Cl* + HCl. Somewhere on its path other bonds changed too, or an inhibitor was pushed up.", "r²SCAN+rVV10": -0.94, "rev-vdW-DF2": -0.75, "optB88-vdW": -0.94, "HSE06-D3(BJ)": -1.06, "ωB97M-V": -0.82}], "agreement": {"margin": 0.1, "all methods": {"on_each_member's_sign": {"agree": 1, "disagree": 0, "too_close_to_tell": 1}, "on_each_pair's_order": {"agree": 1, "disagree": 0}}, "rev-vdW-DF2 against r²SCAN+rVV10": {"on_each_member's_sign": {"agree": 2, "disagree": 0}, "on_each_pair's_order": {"agree": 1, "disagree": 0}, "mean_difference": 0.165, "mean_absolute_difference_as_percent_of_the_mean_size": 29.7, "mean_absolute_difference_in_changes_between_members_as_percent_of_their_mean_size": 4.5}, "optB88-vdW against r²SCAN+rVV10": {"on_each_member's_sign": {"agree": 1, "disagree": 0, "too_close_to_tell": 1}, "on_each_pair's_order": {"agree": 1, "disagree": 0}, "mean_difference": -0.1, "mean_absolute_difference_as_percent_of_the_mean_size": 18.0, "mean_absolute_difference_in_changes_between_members_as_percent_of_their_mean_size": 18.0}, "HSE06-D3(BJ) against r²SCAN+rVV10": {"on_each_member's_sign": {"agree": 2, "disagree": 0}, "on_each_pair's_order": {"agree": 1, "disagree": 0}, "mean_difference": -0.09, "mean_absolute_difference_as_percent_of_the_mean_size": 16.2, "mean_absolute_difference_in_changes_between_members_as_percent_of_their_mean_size": 5.4}, "ωB97M-V against r²SCAN+rVV10": {"on_each_member's_sign": {"agree": 2, "disagree": 0}, "on_each_pair's_order": {"agree": 1, "disagree": 0}, "mean_difference": 0.07, "mean_absolute_difference_as_percent_of_the_mean_size": 12.6, "mean_absolute_difference_in_changes_between_members_as_percent_of_their_mean_size": 9.0}}}]}